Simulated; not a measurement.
{"material": "Fm-3m TaC(100) on P4mm BaTiO₃(100)", "family": "metals on semiconductors and insulators", "design": {"substrate": "BaTiO3", "film": "TaC", "fit": 1}, "method": "One abrupt interface between two stoichiometric slabs in vacuum, at 0 K, with the film strained to the substrate. Each crystal was relaxed beforehand in r²SCAN+rVV10 in VASP. The learned potential PET-MAD ranked its faces and endings, and with D3 chose the arrangement, and but for a ferromagnet set the film's thinning and inner displacements and each slab's far face, which DFT holds as they are. r²SCAN+rVV10 in our DFT code (PAW, 480 eV, dipole correction) relaxed up to 6 Å on each side of the interface, and the same atoms of each slab alone, for up to three pairs of endings. The values are those of the pair with the highest work of separation less what its two cuts cost in the potential. Band edges are those of the unstrained bulk crystals in HSE06, plus any spin–orbit shift from r²SCAN in VASP, lined up by the atoms' potentials in each slab's middle, and followed to the interface along any field there.", "check_against_measurements": {"summary": "The barriers were compared with published measurements on 249 pairs, whatever face was measured and with a pair's two barriers related by its measured gap, and were 0.45 eV off for electrons and 0.53 for holes (root mean square), with the largest misses on wide gaps. Their differences between two substrates under one metal beat predicting none, though for electrons only narrowly without the gaps of over 5 eV, but those between two metals on one substrate didn't: they were 0.44 eV off against 0.38, though 70% of those measured at 0.2 eV or more had the right sign. The works were compared with those of 62 pairs, mostly from liquid drops on ceramics or glass and then raised by 28% (the median by which the solid metals' calculated surface energies exceed their liquids' measured surface tensions), and were 0.76 J/m² too high on average, most of all on nitrides, SiC and diamond, and their differences were worse than predicting none (1.04 against 0.54 J/m²). The dipole is unchecked. Where two metals' barriers were calculated to differ by 0.65 eV or more, the measured difference was typically a third of that, so a ranking of metals is the calculation's, and may not hold in real contacts. The 25 electron barriers that were calculated at 0.6 eV or less, with 1.5 eV or more for holes, were 0.5 eV too low on average. About a fifth of the library was added after this comparison: most of its magnets, ordered alloys and semimetals, every crystal of over 24 atoms, and those with Pr, Nd or a noble gas. Eleven electron barriers with those metals, seven of them Cr's, were then 0.77 eV off, or 0.43 without Cr on BN, which was 2.2 eV too low. Three more were stopped unfinished.", "properties": {"electron barrier": {"bar": "missed, with an error in a change of substrate of 0.63 eV, against a bar of 0.40 and 1.31 for predicting no change", "least_change_taken_as_resolved": "0.65 eV"}, "hole barrier": {"bar": "missed, with an error in a change of substrate of 0.80 eV, against a bar of 0.40 and 1.71 for predicting no change", "least_change_taken_as_resolved": "0.8 eV"}}, "failed": {"a barrier's change between two metals on one substrate": "an error of 0.44 eV, against a bar of 0.40 and 0.38 for predicting no change", "work of separation": "an error in a change of 1.04 J/m², against a bar of 0.45 and 0.54 for predicting no change"}}, "warnings": ["Nothing tests whether the two crystals would react, or whether this interface could be grown. Other faces, endings or oxygen contents can give very different values."], "caution": "Some of these results are doubtful; see the notes after them.", "substrate": {"formula": "BaTiO3", "space_group": "P4mm", "lattice_lengths_A": [3.976, 3.976, 4.038], "face": "(100)", "cells_in_the_ending": 1, "outer_planes_before_relaxing": "TiO₂, BaO at 2.0 Å", "hse06_gap_eV": 3.28, "spin_orbit_coupling_included": true, "bare_ionisation_energy_eV": 7.45, "bare_electron_affinity_eV": 4.17}, "film": {"formula": "TaC", "space_group": "Fm-3m", "lattice_lengths_A": [4.455, 4.455, 4.455], "face": "(100)", "cells_in_the_ending": 1, "outer_planes_before_relaxing": "TaC, TaC at 2.2 Å", "bare_work_function_eV": 3.56}, "fit": "8 cells of TaC(100) on 5 of BaTiO₃(100), with [010] along [02-1], in 80.3 Å² and 221 atoms; the film is strained by +1.3% and −0.2% in the plane and +0.1% along its normal", "values": {"electron_barrier_eV": 0.01, "hole_barrier_eV": 3.28, "work_of_separation_J_per_m2": 1.53, "shortest_distance_across_A": 2.06, "interface_dipole_eV": -0.62}, "standard_errors": {"electron_barrier_eV": 0.2, "hole_barrier_eV": 0.2}, "definitions": {"electron_barrier_eV": "The substrate's conduction edge less the Fermi level.", "hole_barrier_eV": "The Fermi level less the substrate's valence edge.", "work_of_separation_J_per_m2": "The energy to part the interface into two relaxed slabs, with the film still strained.", "shortest_distance_across_A": "The shortest distance between an atom of the substrate and one of the film.", "interface_dipole_eV": "How far joining raises the film's levels against the substrate's, from where a common vacuum level puts them.", "standard_errors": "Rough allowances for tied endings, a field in a slab or charge in r²SCAN's bands. They aren't statistical, and leave out the method's own error."}, "search": ["the learned potential PET-MAD, with D3's dispersion, relaxed 32 placings of 2 pairs of endings, and has a work of separation of 1.49 J/m² for this one", "BaTiO₃ ends, before relaxing and in one cell of its face, in TiO₂, BaO at 2.0 Å", "TaC ends, before relaxing and in one cell of its face, in TaC, TaC at 2.2 Å"], "other_endings": ["in the same DFT with BaTiO₃ ending in BaO, TiO₂ at 2.0 Å, which ranks 0.66 J/m² behind: electron barrier 0.57 eV, hole barrier 2.72 eV, dipole +2.45 eV and work of separation 0.86 J/m²"], "bonding": "shortest distance across 2.06 Å (Ta–O, the film's atom first); contacts within 1.17 times their covalent radii and 0.7 Å of both atoms' shortest: Ta–O 10.0 per nm² at 2.06–2.29 Å, C–Ti 3.7 per nm² at 2.23–2.64 Å, Ta–Ti 1.2 per nm² at 2.96 Å", "structure": {"cell_A": [[-7.952, 4.038, 0.0], [-3.976, -8.076, 0.0], [0.0, 0.0, 44.8]], "symbols": "Ba O Ti O O Ba O Ti O O Ba O Ti O O Ba O Ti O O Ba O Ti O O Ba O Ti O O Ba O Ti O O Ba O Ti O O Ba O Ti O O Ba O Ti O O Ba O Ti O O Ba O Ti O O Ba O Ti O O Ba O Ti O O Ba O Ti O O Ba O Ti O O Ba O Ti O O Ba O Ti O O Ba O Ti O O Ba O Ti O O Ba O Ti O O Ba O Ti O O Ba O Ti O O Ba O Ti O O Ba O Ti O O Ta C Ta C Ta C Ta C Ta C Ta C Ta C Ta C Ta C Ta C Ta C Ta C Ta C Ta C Ta C Ta C Ta C Ta C Ta C Ta C Ta C Ta C Ta C Ta C Ta C Ta C Ta C Ta C Ta C Ta C Ta C Ta C Ta C Ta C Ta C Ta C Ta C Ta C Ta C Ta C Ta C Ta C Ta C Ta C Ta C Ta C Ta C Ta C", "substrate_atoms": 125, "positions_from_the_learned_potential_A": [[-7.94, -4.02, 6.76], [-5.97, -2.07, 6.72], [-5.95, -1.96, 8.61], [-5.97, -0.07, 8.62], [-7.96, -2.06, 8.63], [-7.95, -4.02, 10.67], [-5.97, -2.07, 10.66], [-5.96, -1.95, 12.63], [-5.96, -0.08, 12.63], [-7.95, -2.06, 12.63], [-7.95, -4.03, 14.62], [-5.96, -2.06, 14.62], [-5.96, -1.95, 16.6], [-5.96, -0.08, 16.6], [-7.95, -2.06, 16.6], [-7.95, -4.03, 18.59], [-5.96, -2.06, 18.59], [-5.99, -1.99, 20.53], [-5.97, -0.08, 20.57], [-7.94, -2.05, 20.64], [-8.0, -4.11, 22.41], [-5.83, -2.0, 22.63], [-6.38, -2.02, 24.45], [-6.35, -0.08, 24.78], [-8.04, -2.2, 24.08], [-7.94, 0.02, 6.76], [-5.97, 1.97, 6.72], [-5.95, 2.07, 8.61], [-9.94, -4.11, 8.62], [-7.96, 1.98, 8.63], [-7.95, 0.01, 10.67], [-5.97, 1.97, 10.66], [-5.96, 2.09, 12.63], [-9.94, -4.12, 12.63], [-7.95, 1.97, 12.63], [-7.95, 0.01, 14.62], [-5.96, 1.97, 14.62], [-5.96, 2.09, 16.6], [-9.94, -4.12, 16.6], [-7.95, 1.97, 16.6], [-7.95, 0.01, 18.59], [-5.96, 1.97, 18.59], [-5.99, 2.02, 20.49], [-9.93, -4.15, 20.55], [-7.91, 1.96, 20.57], [-7.99, -0.01, 22.56], [-5.93, 1.93, 22.7], [-5.83, 1.91, 24.68], [-9.26, -4.29, 24.8], [-7.73, 2.47, 24.79], [-3.97, -4.02, 6.76], [-2.0, -2.07, 6.72], [-1.97, -1.96, 8.61], [-1.99, -0.07, 8.62], [-3.98, -2.06, 8.63], [-3.97, -4.02, 10.67], [-1.99, -2.07, 10.66], [-1.99, -1.95, 12.63], [-1.99, -0.08, 12.63], [-3.98, -2.06, 12.63], [-3.98, -4.03, 14.62], [-1.99, -2.06, 14.62], [-1.99, -1.95, 16.6], [-1.99, -0.08, 16.6], [-3.98, -2.06, 16.6], [-3.98, -4.03, 18.59], [-1.99, -2.06, 18.59], [-2.03, -1.97, 20.52], [-1.97, -0.1, 20.62], [-3.92, -2.08, 20.61], [-3.88, -3.98, 22.84], [-1.83, -2.12, 22.61], [-1.68, -1.54, 24.41], [-1.96, 0.14, 24.06], [-3.22, -2.3, 24.93], [-3.97, 0.02, 6.76], [-5.97, -6.11, 6.72], [-5.95, -6.0, 8.61], [-5.97, -4.11, 8.62], [-3.98, 1.98, 8.63], [-3.97, 0.01, 10.67], [-5.97, -6.1, 10.66], [-5.96, -5.99, 12.63], [-5.96, -4.12, 12.63], [-3.98, 1.97, 12.63], [-3.98, 0.01, 14.62], [-5.96, -6.1, 14.62], [-5.96, -5.99, 16.6], [-5.96, -4.12, 16.6], [-3.98, 1.97, 16.6], [-3.98, 0.01, 18.59], [-5.96, -6.1, 18.59], [-5.97, -5.95, 20.52], [-5.95, -4.07, 20.55], [-3.95, 1.95, 20.57], [-4.02, -0.01, 22.5], [-6.0, -5.82, 22.62], [-6.06, -5.98, 24.5], [-5.84, -3.83, 24.76], [-3.93, 1.41, 24.79], [-3.97, -8.06, 6.76], [-9.95, -2.07, 6.72], [-9.92, -1.96, 8.61], [-9.94, -0.07, 8.62], [-3.98, -6.1, 8.63], [-3.97, -8.06, 10.67], [-9.94, -2.07, 10.66], [-9.94, -1.95, 12.63], [-9.94, -0.08, 12.63], [-3.98, -6.1, 12.63], [-3.98, -8.06, 14.62], [-9.94, -2.06, 14.62], [-9.94, -1.95, 16.6], [-9.94, -0.08, 16.6], [-3.98, -6.1, 16.6], [-3.98, -8.06, 18.59], [-9.94, -2.06, 18.59], [-9.99, -1.96, 20.53], [-9.94, -0.11, 20.62], [-3.99, -6.09, 20.56], [-11.9, -4.05, 22.37], [-10.14, -2.19, 22.62], [-10.07, -2.43, 24.53], [-9.83, -0.75, 24.97], [-4.21, -6.22, 24.79], [-10.66, -3.24, 37.86], [-4.7, -6.27, 38.08], [-7.69, 2.82, 35.73], [-10.67, -3.24, 35.81], [-10.67, -3.24, 33.56], [-8.68, -4.25, 33.56], [-7.68, 2.82, 31.31], [-10.67, -3.24, 31.35], [-10.63, -3.23, 29.12], [-7.68, 2.84, 29.1], [-7.79, 2.77, 26.95], [-10.6, -3.17, 26.84], [-6.69, -5.26, 37.86], [-8.68, -4.25, 38.08], [-3.71, 0.8, 35.73], [-6.69, -5.26, 35.81], [-6.69, -5.26, 33.56], [-4.71, -6.27, 33.56], [-3.71, 0.8, 31.3], [-6.7, -5.27, 31.34], [-6.7, -5.29, 29.1], [-3.73, 0.78, 29.07], [-3.69, 0.81, 26.92], [-6.65, -5.33, 26.82], [-7.68, -2.23, 37.86], [-9.67, -1.22, 38.08], [-8.68, -4.25, 35.73], [-7.69, -2.23, 35.81], [-7.69, -2.23, 33.56], [-5.7, -3.24, 33.56], [-8.67, -4.25, 31.3], [-7.69, -2.23, 31.34], [-7.67, -2.24, 29.1], [-8.66, -4.25, 29.07], [-8.71, -4.17, 26.9], [-7.64, -2.21, 26.78], [-8.68, 0.8, 37.86], [-2.71, -2.23, 38.08], [-9.68, -1.22, 35.73], [-8.68, 0.8, 35.81], [-8.68, 0.8, 33.56], [-6.69, -0.21, 33.56], [-9.67, -1.23, 31.34], [-8.68, 0.8, 31.38], [-8.69, 0.83, 29.19], [-9.66, -1.2, 29.15], [-9.62, -1.06, 27.01], [-8.7, 0.85, 26.93], [-3.71, -4.25, 37.86], [-5.69, -3.24, 38.08], [-4.7, -6.27, 35.73], [-3.71, -4.25, 35.81], [-3.71, -4.25, 33.56], [-9.68, -1.22, 33.56], [-4.71, -6.28, 31.32], [-3.72, -4.25, 31.4], [-3.72, -4.26, 29.22], [-4.69, -6.29, 29.12], [-4.56, -6.28, 26.97], [-3.72, -4.26, 26.98], [-4.7, -1.22, 37.86], [-6.69, -0.21, 38.08], [-5.7, -3.24, 35.73], [-4.7, -1.22, 35.81], [-4.71, -1.22, 33.56], [-2.72, -2.23, 33.56], [-5.71, -3.24, 31.32], [-4.71, -1.22, 31.37], [-4.74, -1.24, 29.16], [-5.7, -3.27, 29.11], [-5.71, -3.38, 26.96], [-4.76, -1.24, 26.88], [-5.69, 1.81, 37.86], [-7.68, 2.82, 38.08], [-6.69, -0.21, 35.73], [-5.7, 1.81, 35.81], [-5.7, 1.81, 33.56], [-3.71, 0.8, 33.56], [-6.69, -0.21, 31.31], [-5.7, 1.81, 31.34], [-5.69, 1.83, 29.09], [-6.7, -0.19, 29.1], [-6.66, -0.23, 26.94], [-5.73, 1.84, 26.86], [-1.72, -0.21, 37.86], [-3.71, 0.8, 38.08], [-2.72, -2.23, 35.73], [-1.72, -0.21, 35.81], [-1.72, -0.21, 33.56], [-7.69, 2.82, 33.56], [-2.72, -2.22, 31.33], [-1.73, -0.21, 31.35], [-1.74, -0.22, 29.1], [-2.74, -2.23, 29.14], [-2.87, -2.24, 26.98], [-1.75, -0.25, 26.79]], "relaxed_positions_A": [[-7.94, -4.02, 6.76], [-5.97, -2.07, 6.72], [-5.95, -1.96, 8.61], [-5.97, -0.07, 8.62], [-7.96, -2.06, 8.63], [-7.95, -4.02, 10.67], [-5.97, -2.07, 10.66], [-5.96, -1.95, 12.63], [-5.96, -0.08, 12.63], [-7.95, -2.06, 12.63], [-7.95, -4.03, 14.62], [-5.96, -2.06, 14.62], [-5.96, -1.95, 16.6], [-5.96, -0.08, 16.6], [-7.95, -2.06, 16.6], [-7.95, -4.03, 18.59], [-5.96, -2.06, 18.59], [-5.96, -2.02, 20.54], [-5.97, -0.06, 20.59], [-7.95, -2.06, 20.66], [-8.01, -4.11, 22.44], [-5.83, -1.98, 22.69], [-6.38, -1.98, 24.47], [-6.42, -0.05, 24.86], [-8.06, -2.18, 24.1], [-7.94, 0.02, 6.76], [-5.97, 1.97, 6.72], [-5.95, 2.07, 8.61], [-9.94, -4.11, 8.62], [-7.96, 1.98, 8.63], [-7.95, 0.01, 10.67], [-5.97, 1.97, 10.66], [-5.96, 2.09, 12.63], [-9.94, -4.12, 12.63], [-7.95, 1.97, 12.63], [-7.95, 0.01, 14.62], [-5.96, 1.97, 14.62], [-5.96, 2.09, 16.6], [-9.94, -4.12, 16.6], [-7.95, 1.97, 16.6], [-7.95, 0.01, 18.59], [-5.96, 1.97, 18.59], [-5.97, 2.0, 20.49], [-9.93, -4.14, 20.57], [-7.93, 1.96, 20.58], [-7.97, -0.02, 22.54], [-5.93, 1.93, 22.8], [-5.84, 1.9, 24.73], [-9.27, -4.28, 24.87], [-7.74, 2.52, 24.88], [-3.97, -4.02, 6.76], [-2.0, -2.07, 6.72], [-1.97, -1.96, 8.61], [-1.99, -0.07, 8.62], [-3.98, -2.06, 8.63], [-3.97, -4.02, 10.67], [-1.99, -2.07, 10.66], [-1.99, -1.95, 12.63], [-1.99, -0.08, 12.63], [-3.98, -2.06, 12.63], [-3.98, -4.03, 14.62], [-1.99, -2.06, 14.62], [-1.99, -1.95, 16.6], [-1.99, -0.08, 16.6], [-3.98, -2.06, 16.6], [-3.98, -4.03, 18.59], [-1.99, -2.06, 18.59], [-2.01, -2.0, 20.52], [-1.99, -0.09, 20.64], [-3.94, -2.08, 20.63], [-3.9, -3.97, 22.89], [-1.82, -2.14, 22.66], [-1.65, -1.59, 24.43], [-1.96, 0.11, 24.08], [-3.19, -2.28, 25.0], [-3.97, 0.02, 6.76], [-5.97, -6.11, 6.72], [-5.95, -6.0, 8.61], [-5.97, -4.11, 8.62], [-3.98, 1.98, 8.63], [-3.97, 0.01, 10.67], [-5.97, -6.1, 10.66], [-5.96, -5.99, 12.63], [-5.96, -4.12, 12.63], [-3.98, 1.97, 12.63], [-3.98, 0.01, 14.62], [-5.96, -6.1, 14.62], [-5.96, -5.99, 16.6], [-5.96, -4.12, 16.6], [-3.98, 1.97, 16.6], [-3.98, 0.01, 18.59], [-5.96, -6.1, 18.59], [-5.95, -5.97, 20.52], [-5.96, -4.06, 20.57], [-3.97, 1.95, 20.59], [-4.02, -0.01, 22.51], [-6.02, -5.82, 22.69], [-6.06, -6.07, 24.51], [-5.83, -3.72, 24.88], [-3.95, 1.38, 24.85], [-3.97, -8.06, 6.76], [-9.95, -2.07, 6.72], [-9.92, -1.96, 8.61], [-9.94, -0.07, 8.62], [-3.98, -6.1, 8.63], [-3.97, -8.06, 10.67], [-9.94, -2.07, 10.66], [-9.94, -1.95, 12.63], [-9.94, -0.08, 12.63], [-3.98, -6.1, 12.63], [-3.98, -8.06, 14.62], [-9.94, -2.06, 14.62], [-9.94, -1.95, 16.6], [-9.94, -0.08, 16.6], [-3.98, -6.1, 16.6], [-3.98, -8.06, 18.59], [-9.94, -2.06, 18.59], [-9.98, -1.97, 20.53], [-9.95, -0.1, 20.63], [-4.01, -6.1, 20.58], [-11.9, -4.08, 22.37], [-10.17, -2.19, 22.67], [-10.05, -2.43, 24.52], [-9.87, -0.77, 25.03], [-4.24, -6.2, 24.85], [-10.72, -3.2, 37.98], [-4.76, -6.23, 38.2], [-7.74, 2.85, 35.85], [-10.73, -3.2, 35.93], [-10.73, -3.2, 33.68], [-8.74, -4.21, 33.68], [-7.74, 2.86, 31.4], [-10.73, -3.2, 31.45], [-10.64, -3.23, 29.21], [-7.74, 2.86, 29.21], [-7.84, 2.79, 27.03], [-10.7, -3.17, 26.97], [-6.75, -5.22, 37.98], [-8.73, -4.21, 38.2], [-3.77, 0.83, 35.85], [-6.75, -5.22, 35.93], [-6.75, -5.22, 33.68], [-4.76, -6.23, 33.68], [-3.77, 0.84, 31.38], [-6.74, -5.23, 31.44], [-6.81, -5.2, 29.2], [-3.78, 0.83, 29.18], [-3.73, 0.87, 27.01], [-6.72, -5.27, 26.94], [-7.74, -2.19, 37.98], [-9.73, -1.18, 38.2], [-8.74, -4.21, 35.85], [-7.74, -2.19, 35.93], [-7.74, -2.19, 33.68], [-5.76, -3.2, 33.68], [-8.74, -4.2, 31.41], [-7.74, -2.19, 31.45], [-7.77, -2.27, 29.21], [-8.72, -4.22, 29.18], [-8.8, -4.15, 26.96], [-7.73, -2.19, 26.91], [-8.73, 0.84, 37.98], [-2.77, -2.19, 38.2], [-9.73, -1.19, 35.85], [-8.74, 0.83, 35.93], [-8.74, 0.83, 33.68], [-6.75, -0.18, 33.68], [-9.72, -1.19, 31.42], [-8.73, 0.84, 31.47], [-8.81, 0.88, 29.25], [-9.72, -1.17, 29.25], [-9.7, -1.05, 27.09], [-8.75, 0.86, 27.02], [-3.76, -4.21, 37.98], [-5.75, -3.2, 38.2], [-4.76, -6.23, 35.85], [-3.77, -4.21, 35.93], [-3.77, -4.21, 33.68], [-9.73, -1.19, 33.68], [-4.76, -6.26, 31.38], [-3.77, -4.22, 31.48], [-3.72, -4.13, 29.28], [-4.75, -6.24, 29.23], [-4.64, -6.24, 27.1], [-3.78, -4.23, 27.08], [-4.76, -1.18, 37.98], [-6.75, -0.17, 38.2], [-5.76, -3.2, 35.85], [-4.76, -1.18, 35.93], [-4.76, -1.19, 33.68], [-2.77, -2.19, 33.68], [-5.77, -3.2, 31.41], [-4.78, -1.18, 31.46], [-4.72, -1.22, 29.22], [-5.76, -3.22, 29.22], [-5.76, -3.33, 27.04], [-4.8, -1.2, 26.99], [-5.75, 1.85, 37.98], [-7.74, 2.85, 38.2], [-6.75, -0.18, 35.85], [-5.76, 1.84, 35.93], [-5.76, 1.84, 33.68], [-3.77, 0.83, 33.68], [-6.75, -0.19, 31.37], [-5.76, 1.84, 31.44], [-5.72, 1.93, 29.17], [-6.75, -0.17, 29.21], [-6.72, -0.22, 27.05], [-5.78, 1.85, 26.96], [-1.78, -0.17, 37.98], [-3.76, 0.84, 38.2], [-2.77, -2.19, 35.85], [-1.78, -0.18, 35.93], [-1.78, -0.18, 33.68], [-7.74, 2.85, 33.68], [-2.78, -2.17, 31.44], [-1.78, -0.17, 31.45], [-1.83, -0.26, 29.21], [-2.79, -2.19, 29.24], [-2.89, -2.2, 27.03], [-1.79, -0.18, 26.92]], "largest_force_eV_per_A": 0.076}, "notes_on_the_results": {"known_limit": "The crystals have begun to react or mix, which the values include, where atoms have lost at least half of their shortest bonds to their own crystal and are bonded to the other: 1 O of BaTiO₃ (from Ti to Ta). Against measurements of liquid metals on crystals with a gap, this method's works of separation did worse than predicting no change. They are those of ideal, clean faces, and can be many times the measured ones, above all on diamond, SiC and nitrides. Where a line on other endings gives only their values, their warnings weren't printed. Such an ending may have a field, charge in its bands, next to no gap or rearranged atoms, as about half of those in a test of junctions did. ", "warnings": ["The Fermi level has reached r²SCAN's own conduction band, whose carriers hold it back, so the barriers are less sure. The edges are read just behind the relaxed atoms."]}, "run_times": ["structure search with the learned potential PET-MAD and D3 (221 atoms): 558 s on 16 vCPUs (AMD EPYC).", "r²SCAN+rVV10 potentials and edges of a bulk crystal in our DFT code (5 atoms): 7 s on 16 vCPUs (Intel Xeon).", "HSE06 band edges of a bulk crystal in our DFT code (5 atoms): 14 s on 16 vCPUs (Intel Xeon).", "r²SCAN+rVV10 relaxation of a slab in our DFT code, 6 runs (96 to 221 atoms): 76 to 2,977 s each on 16 vCPUs (AMD EPYC).", "r²SCAN+rVV10 single point of a slab in our DFT code, 2 runs (221 atoms): 346 to 383 s each on 60 vCPUs (AMD EPYC, Intel Xeon).", "r²SCAN+rVV10 single point of a slab in our DFT code, 3 runs (96 to 125 atoms): 71 to 129 s each on 16 vCPUs (AMD EPYC)."]}